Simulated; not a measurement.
{"formula": "V6SnP", "space_group": "Pm-3", "property": "Bader charges", "method": {"name": "r²SCAN, with Bader's analysis of the density", "program": "our DFT code", "known_error": "In our tests on over 100 crystals, our DFT code's and VASP's mean charges of an element differed by 0.01 e in the median, and by about 0.3 e at most, in perchlorates, where our DFT code's match a calculation with all the electrons."}, "notes": ["A Bader charge is not an oxidation state: in a salt it's usually smaller, and in an alloy it also counts how the atoms share the space.", "Our own script averages the atoms' charges, and gives any maximum of the density on a bond between two like atoms of a non-metal or metalloid to those atoms.", "Electrons between the atoms, as in an electride, count as an atom's unless the density has a maximum there.", "The values leave out spin–orbit coupling."], "values": {"mean_charges_e": {"V": 0.48, "Sn": -1.28, "P": -1.58}, "mean_basin_volumes_Å3": {"V": 11.7, "Sn": 20.8, "P": 18.2}}, "structure": {"cell": {"a": 4.777}, "sites": [["V", "6f", 0.2652, 0, 0.5], ["Sn", "1a", 0, 0, 0], ["P", "1b", 0.5, 0.5, 0.5]], "relaxed_in": "r²SCAN", "starting_structure": "a guess, made by putting other elements into a known structure and scaling its cell"}, "ground_state": {"method": "r²SCAN", "program": "our DFT code", "energy_above_hull_meV_per_atom": 82, "magnetic_order": "none"}, "run_times": {"this_property": ["Our DFT code, r²SCAN single point with Bader charges (8 atoms, 864 k-points): 17 s on 4 vCPUs (AMD EPYC)."]}}